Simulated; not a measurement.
{"material": "P-4m2 AlGaAs₂(112) [zincblende (110)] on P-4m2 CdZnTe₂(100) [zincblende (110)]", "family": "junctions of semiconductors and insulators", "design": {"substrate": "CdZnTe2", "film": "AlGaAs2", "fit": 1}, "method": "One abrupt interface between two stoichiometric slabs in vacuum, at 0 K, with the film strained to the substrate. Indices are on the axes of each space group's standard setting. Each crystal was relaxed beforehand in r²SCAN+rVV10 in VASP. The learned potential PET-MAD ranked its faces and endings, and with D3 chose the arrangement, and but for magnetic metals and some other magnets set the film's thinning and inner displacements and each slab's far face, which DFT holds as they are. r²SCAN+rVV10 in our DFT code (PAW, 480 eV, dipole correction) relaxed up to 6 Å on each side of the interface, and the same atoms of each slab alone, for up to three pairs of endings. The values are those of the pair with the highest work of separation less the cost of its two cuts, which is the potential's less what the bare slabs gain in DFT. Band edges are those of the unstrained bulk crystals in HSE06, plus any spin–orbit shift from r²SCAN in VASP, lined up by the atoms' potentials in each slab's middle, and followed to the interface along any field there.", "check_against_measurements": {"summary": "The valence offsets were compared with published measurements on 103 pairs, whatever face was measured, and the conduction offsets on 40, many of them derived from measured gaps. They were 0.91 and 0.93 eV off (root mean square). Half of the valence offsets were within 0.38 eV, but 19 missed by over 1 eV, and the worst by 3.9 eV. Sorted afterwards, those with a face that is said to be made neutral by a partly filled plane, or with a warning of a field, did no better than predicting no change, and those with a gap of over 6 eV were about 1.2 eV off. The work and the dipole are unchecked. About a fifth of the library was added after this comparison: most of its magnets, ordered alloys and semimetals, every crystal of over 24 atoms, and those with Pr, Nd or a noble gas.", "properties": {"valence offset": {"bar": "missed, with a mean error in a change of 0.92 eV, against a bar of 0.35 and 1.76 for predicting no change", "least_change_taken_as_resolved": "0.95 eV"}, "conduction offset": {"bar": "missed, with a mean error in a change of 0.70 eV, against a bar of 0.35 and 1.42 for predicting no change", "least_change_taken_as_resolved": "0.95 eV"}}}, "warnings": ["Under this face, CdZnTe₂'s ordered cell has planes with unlike shares of Cd and Zn, where a random alloy's are alike. So its bare levels and the values belong to this ordering and ending, and needn't be the alloy's.", "CdZnTe₂ is a small ordered cell, which stands for a crystal whose mixed atoms are usually disordered. Its gap and band edges may differ from a random one's by a few tenths of an eV.", "AlGaAs₂ is a small ordered cell, which stands for a crystal whose mixed atoms are usually disordered. Its gap and band edges may differ from a random one's by a few tenths of an eV.", "Nothing tests how far the two crystals would react in time, or whether this interface could be grown. Other faces, endings or oxygen contents can give very different values."], "substrate": {"formula": "CdZnTe2", "space_group": "P-4m2", "lattice_lengths_A": [4.431, 4.431, 6.381], "face": "(100)", "cells_in_the_ending": 1, "outer_planes_before_relaxing": "CdTe, ZnTe at 2.2 Å", "on_the_relaxed_bare_face": "each element's outermost atom lies at a depth of 0.0 Å for Te, 0.7 Å for Cd and 2.3 Å for Zn", "hse06_gap_eV": 1.53, "r2scan_rvv10_gap_without_spin_orbit_coupling_eV": 1.36, "spin_orbit_coupling_included": true, "bare_ionisation_energy_eV": 5.32, "bare_electron_affinity_eV": 3.79}, "film": {"formula": "AlGaAs2", "space_group": "P-4m2", "lattice_lengths_A": [3.996, 3.996, 5.672], "face": "(112)", "cells_in_the_ending": 1, "outer_planes_before_relaxing": "AlGaAs₂, AlGaAs₂ at 2.0 Å", "on_the_relaxed_bare_face": "each element's outermost atom lies at a depth of 0.0 Å for As, 0.7 Å for Al and 0.7 Å for Ga", "note": "The lattice lengths are the unstrained crystal's, and the bare levels the strained film's.", "hse06_gap_eV": 1.75, "r2scan_rvv10_gap_without_spin_orbit_coupling_eV": 1.46, "spin_orbit_coupling_included": true, "bare_ionisation_energy_eV": 5.35, "bare_electron_affinity_eV": 3.6}, "fit": "2 cells of AlGaAs₂(112) on 3 of CdZnTe₂(100), with [11-1] along [011], in 84.8 Å² and 148 atoms; the film is strained by −2.3% and −4.0% in the plane and +2.1% along its normal", "values": {"valence_offset_eV": 0.12, "conduction_offset_eV": 0.34, "work_of_separation_J_per_m2": 0.39, "shortest_distance_across_A": 2.52, "interface_dipole_eV": 0.15, "alignment": "between types I and II, as the two valence edges are nearly level"}, "standard_errors": {"work_of_separation_J_per_m2": 0.01, "valence_offset_eV": 0.02, "conduction_offset_eV": 0.02, "interface_dipole_eV": 0.04, "shortest_distance_across_A": 0.06}, "definitions": {"valence_offset_eV": "The film's valence edge less the substrate's.", "conduction_offset_eV": "The film's conduction edge less the substrate's.", "work_of_separation_J_per_m2": "The energy to part the interface into two relaxed slabs, with the film still strained.", "shortest_distance_across_A": "The shortest distance between an atom of the substrate and one of the film.", "interface_dipole_eV": "How far joining raises the film's levels against the substrate's, from where a common vacuum level puts them.", "standard_errors": "Rough allowances for tied endings, a field in a slab, charge in r²SCAN's bands or a semimetal's gap on the k-mesh. They aren't statistical, and leave out the method's own error."}, "search": ["the learned potential PET-MAD, with D3's dispersion, relaxed 32 placings of 2 pairs of endings, and has a work of separation of 0.40 J/m² for this one", "CdZnTe₂ ends, before relaxing and in one cell of its face, in CdTe, ZnTe at 2.2 Å", "AlGaAs₂ ends, before relaxing and in one cell of its face, in AlGaAs₂, AlGaAs₂ at 2.0 Å", "CdZnTe₂'s indices are on its ordered cell's axes, and its (100) is the (110) face of its parent zincblende", "AlGaAs₂'s indices are on its ordered cell's axes, and its (112) is the (110) face of its parent zincblende"], "other_endings": ["in the same DFT with CdZnTe₂ ending in ZnTe, CdTe at 2.2 Å, which ranks 0.03 J/m² behind: valence offset +0.15 eV, conduction offset +0.37 eV, dipole +0.08 eV and work of separation 0.37 J/m², with a bare ionisation energy of 5.42 eV for CdZnTe₂ and Ga–Zn nearest across (its joined cell's furthest atom, of Al, moved 0.74 Å)", "another pair of endings ties with the first, in this ranking or in the potential's alone, so its values could have come first"], "bonding": "shortest distance across 2.52 Å (Ga–Cd, the film's atom first); contacts within 1.17 times their covalent radii and 0.7 Å of both atoms' shortest: Ga–Cd 1.2 per nm² at 2.52 Å, As–Cd 2.4 per nm² at 2.57–2.82 Å, As–Te 1.2 per nm² at 2.62 Å, Al–Te 1.2 per nm² at 2.70 Å, Ga–Te 1.2 per nm² at 2.77 Å", "structure": {"cell_A": [[4.431, 6.381, 0.0], [-8.861, 6.381, 0.0], [0.0, 0.0, 57.6]], "symbols": "Zn Te Cd Te Zn Te Cd Te Zn Te Cd Te Zn Te Cd Te Zn Te Cd Te Zn Te Cd Te Zn Te Cd Te Zn Te Cd Te Zn Te Cd Te Zn Te Cd Te Zn Te Cd Te Zn Te Cd Te Zn Te Cd Te Zn Te Cd Te Zn Te Cd Te As Ga Al As As Ga Al As As Ga Al As As Ga Al As As Ga Al As As Ga Al As As Ga Al As As Ga Al As As Ga Al As As Ga Al As As Ga Al As As Ga Al As As Ga Al As As Ga Al As As Ga Al As As Ga Al As As Ga Al As As Ga Al As As Ga Al As As Ga Al As As Ga Al As As Ga Al As", "substrate_atoms": 60, "positions_from_the_learned_potential_A": [[-2.22, 9.16, 8.0], [-4.43, 8.03, 7.21], [-4.43, 6.47, 9.55], [-2.22, 11.1, 9.72], [-2.22, 9.57, 11.88], [-4.43, 8.11, 11.88], [-4.43, 6.38, 14.09], [-2.22, 11.03, 14.09], [-2.22, 9.57, 16.31], [-4.43, 8.11, 16.31], [-4.43, 6.38, 18.52], [-2.22, 11.03, 18.52], [-2.22, 9.57, 20.74], [-4.43, 8.11, 20.74], [-4.45, 6.4, 22.96], [-2.24, 11.05, 22.9], [-2.36, 9.55, 25.06], [-4.42, 7.94, 25.31], [-4.27, 5.89, 27.36], [-2.51, 11.2, 27.13], [-6.65, 9.16, 8.0], [-0.0, 1.64, 7.21], [0.0, 0.09, 9.55], [2.21, 4.72, 9.72], [2.22, 3.19, 11.88], [0.0, 1.73, 11.88], [0.0, 0.0, 14.09], [2.22, 4.65, 14.09], [2.22, 3.19, 16.31], [0.0, 1.73, 16.31], [0.0, 0.0, 18.52], [2.22, 4.65, 18.52], [2.22, 3.19, 20.74], [0.0, 1.73, 20.74], [4.39, 6.32, 22.88], [2.2, 4.59, 23.03], [-6.62, 9.37, 25.2], [-0.04, 1.7, 25.05], [-0.17, 0.27, 27.41], [2.14, 4.79, 27.16], [-2.22, 2.78, 8.0], [-0.0, 8.03, 7.21], [0.0, 6.47, 9.55], [-2.22, 4.72, 9.72], [-2.22, 3.19, 11.88], [-0.0, 8.11, 11.88], [0.0, 6.38, 14.09], [-2.22, 4.65, 14.09], [-2.22, 3.19, 16.31], [-0.0, 8.11, 16.31], [0.0, 6.38, 18.52], [-2.22, 4.65, 18.52], [-2.22, 3.19, 20.74], [-0.0, 8.11, 20.74], [0.05, 6.42, 23.0], [-2.19, 4.74, 22.88], [-2.14, 3.26, 25.05], [-0.02, 8.31, 25.1], [-0.13, 7.23, 27.65], [-1.73, 4.78, 27.19], [-4.9, 4.53, 50.39], [-0.36, 3.61, 49.67], [1.87, 6.81, 49.69], [-2.72, 7.72, 50.38], [0.44, 7.83, 48.05], [-4.05, 3.87, 48.17], [-1.83, 7.08, 48.19], [-1.78, 4.66, 48.04], [-2.86, 7.81, 46.07], [1.52, 7.04, 46.01], [-0.71, 3.86, 46.01], [-5.07, 4.64, 46.05], [-1.79, 4.65, 43.99], [-1.82, 7.06, 44.0], [-4.05, 3.87, 43.99], [0.44, 7.84, 44.0], [-5.11, 4.65, 41.95], [-0.71, 3.87, 41.95], [1.5, 7.06, 41.95], [-2.88, 7.85, 41.95], [0.44, 7.85, 39.9], [-4.03, 3.88, 39.91], [-1.82, 7.07, 39.9], [-1.77, 4.66, 39.91], [-2.88, 7.86, 37.86], [1.51, 7.07, 37.86], [-0.71, 3.88, 37.86], [-5.09, 4.67, 37.86], [-1.77, 4.67, 35.81], [-1.8, 7.08, 35.82], [-4.03, 3.89, 35.81], [0.46, 7.87, 35.82], [-5.14, 4.69, 33.84], [-0.64, 3.9, 33.77], [1.52, 7.04, 33.81], [-2.89, 7.86, 33.75], [0.4, 7.86, 31.86], [-3.92, 3.88, 31.94], [-1.86, 7.11, 31.66], [-1.68, 4.69, 31.72], [-2.77, 7.79, 29.44], [1.31, 7.2, 29.74], [-0.85, 3.82, 29.56], [-4.75, 4.47, 29.77], [-0.47, 1.34, 50.39], [-4.79, 6.8, 49.67], [-2.56, 10.0, 49.69], [1.71, 4.53, 50.38], [-3.99, 11.02, 48.05], [0.38, 0.68, 48.17], [2.6, 3.89, 48.19], [-6.21, 7.85, 48.04], [1.57, 4.62, 46.07], [-2.91, 10.23, 46.01], [-5.14, 7.05, 46.01], [-0.64, 1.45, 46.05], [-6.22, 7.84, 43.99], [2.61, 3.87, 44.0], [0.38, 0.68, 43.99], [-3.99, 11.03, 44.0], [-0.68, 1.46, 41.95], [-5.14, 7.06, 41.95], [-2.93, 10.25, 41.95], [1.55, 4.66, 41.95], [-3.99, 11.04, 39.9], [0.4, 0.69, 39.91], [2.61, 3.88, 39.9], [-6.2, 7.85, 39.91], [1.55, 4.67, 37.86], [-2.92, 10.26, 37.86], [-5.14, 7.08, 37.86], [-0.65, 1.48, 37.86], [-6.2, 7.86, 35.81], [2.63, 3.89, 35.82], [0.4, 0.7, 35.81], [-3.97, 11.06, 35.82], [-0.67, 1.48, 33.77], [-5.15, 7.09, 33.81], [-2.97, 10.27, 33.73], [1.64, 4.64, 33.72], [-3.95, 11.04, 31.59], [0.31, 0.69, 31.67], [2.67, 3.87, 31.62], [-6.27, 7.86, 31.77], [1.4, 4.71, 29.69], [-2.62, 10.19, 29.69], [-4.77, 6.8, 30.27], [-0.78, 1.44, 29.63]], "relaxed_positions_A": [[-2.22, 9.16, 8.0], [-4.43, 8.03, 7.21], [-4.43, 6.47, 9.55], [-2.22, 11.1, 9.72], [-2.22, 9.57, 11.88], [-4.43, 8.11, 11.88], [-4.43, 6.38, 14.09], [-2.22, 11.03, 14.09], [-2.22, 9.57, 16.31], [-4.43, 8.11, 16.31], [-4.43, 6.38, 18.52], [-2.22, 11.03, 18.52], [-2.22, 9.57, 20.74], [-4.43, 8.11, 20.74], [-4.46, 6.4, 22.97], [-2.25, 11.06, 22.88], [-2.38, 9.56, 25.04], [-4.43, 7.92, 25.32], [-4.29, 5.83, 27.34], [-2.52, 11.18, 27.12], [-6.65, 9.16, 8.0], [-0.0, 1.64, 7.21], [0.0, 0.09, 9.55], [2.21, 4.72, 9.72], [2.22, 3.19, 11.88], [0.0, 1.73, 11.88], [0.0, 0.0, 14.09], [2.22, 4.65, 14.09], [2.22, 3.19, 16.31], [0.0, 1.73, 16.31], [0.0, 0.0, 18.52], [2.22, 4.65, 18.52], [2.22, 3.19, 20.74], [0.0, 1.73, 20.74], [4.37, 6.32, 22.88], [2.19, 4.58, 23.03], [-6.63, 9.36, 25.21], [-0.05, 1.69, 25.05], [-0.17, 0.27, 27.43], [2.17, 4.76, 27.19], [-2.22, 2.78, 8.0], [-0.0, 8.03, 7.21], [0.0, 6.47, 9.55], [-2.22, 4.72, 9.72], [-2.22, 3.19, 11.88], [0.0, 8.11, 11.88], [0.0, 6.38, 14.09], [-2.22, 4.65, 14.09], [-2.22, 3.19, 16.31], [0.0, 8.11, 16.31], [0.0, 6.38, 18.52], [-2.22, 4.65, 18.52], [-2.22, 3.19, 20.74], [0.0, 8.11, 20.74], [0.05, 6.42, 23.01], [-2.2, 4.74, 22.88], [-2.14, 3.26, 25.05], [-0.03, 8.33, 25.09], [-0.19, 7.31, 27.67], [-1.72, 4.78, 27.18], [-4.89, 4.53, 50.41], [-0.35, 3.61, 49.69], [1.88, 6.82, 49.71], [-2.7, 7.73, 50.4], [0.46, 7.84, 48.07], [-4.03, 3.87, 48.19], [-1.82, 7.08, 48.21], [-1.76, 4.67, 48.06], [-2.85, 7.82, 46.09], [1.54, 7.04, 46.03], [-0.69, 3.87, 46.03], [-5.06, 4.65, 46.07], [-1.77, 4.65, 44.01], [-1.81, 7.06, 44.02], [-4.03, 3.87, 44.01], [0.45, 7.85, 44.02], [-5.09, 4.66, 41.97], [-0.7, 3.88, 41.97], [1.51, 7.07, 41.97], [-2.86, 7.85, 41.97], [0.45, 7.85, 39.92], [-4.01, 3.88, 39.93], [-1.81, 7.07, 39.92], [-1.75, 4.67, 39.93], [-2.87, 7.86, 37.88], [1.53, 7.08, 37.88], [-0.7, 3.89, 37.88], [-5.07, 4.67, 37.88], [-1.76, 4.68, 35.83], [-1.79, 7.09, 35.84], [-4.02, 3.9, 35.83], [0.47, 7.87, 35.84], [-5.12, 4.69, 33.84], [-0.63, 3.89, 33.79], [1.52, 7.05, 33.82], [-2.87, 7.86, 33.77], [0.42, 7.87, 31.85], [-3.9, 3.89, 31.93], [-1.85, 7.12, 31.67], [-1.66, 4.69, 31.74], [-2.76, 7.8, 29.44], [1.32, 7.22, 29.69], [-0.86, 3.83, 29.56], [-4.76, 4.49, 29.77], [-0.46, 1.34, 50.41], [-4.78, 6.8, 49.69], [-2.55, 10.01, 49.71], [1.73, 4.54, 50.4], [-3.97, 11.03, 48.07], [0.4, 0.68, 48.19], [2.62, 3.89, 48.21], [-6.19, 7.86, 48.06], [1.58, 4.63, 46.09], [-2.9, 10.23, 46.03], [-5.12, 7.06, 46.03], [-0.63, 1.46, 46.07], [-6.2, 7.84, 44.01], [2.62, 3.87, 44.02], [0.4, 0.68, 44.01], [-3.98, 11.04, 44.02], [-0.66, 1.47, 41.97], [-5.13, 7.07, 41.97], [-2.92, 10.26, 41.97], [1.57, 4.66, 41.97], [-3.98, 11.04, 39.92], [0.42, 0.69, 39.93], [2.62, 3.88, 39.92], [-6.18, 7.86, 39.93], [1.56, 4.67, 37.88], [-2.9, 10.27, 37.88], [-5.13, 7.08, 37.88], [-0.64, 1.48, 37.88], [-6.19, 7.87, 35.83], [2.64, 3.89, 35.84], [0.42, 0.7, 35.83], [-3.96, 11.06, 35.84], [-0.65, 1.48, 33.78], [-5.13, 7.09, 33.82], [-2.95, 10.28, 33.74], [1.64, 4.65, 33.74], [-3.94, 11.05, 31.6], [0.32, 0.69, 31.68], [2.66, 3.88, 31.63], [-6.26, 7.86, 31.79], [1.39, 4.73, 29.7], [-2.62, 10.19, 29.7], [-4.77, 6.81, 30.28], [-0.76, 1.45, 29.64]], "largest_force_eV_per_A": 0.035}, "run_times": ["structure search with the learned potential PET-MAD and D3 (148 atoms): 167 s on 16 vCPUs (AMD EPYC).", "r²SCAN+rVV10 potentials and edges of a bulk crystal in our DFT code, 2 runs (4 atoms): 5 to 7 s each on 16 vCPUs (AMD EPYC, Intel Xeon).", "HSE06 band edges of a bulk crystal in our DFT code, 2 runs (4 atoms): 8 to 9 s each on 16 vCPUs (AMD EPYC).", "r²SCAN+rVV10 relaxation of a slab in our DFT code, 5 runs (60 to 148 atoms): 47 to 428 s each on 16 vCPUs (Intel Xeon).", "r²SCAN+rVV10 single point of a slab in our DFT code, 5 runs (60 to 148 atoms): 63 to 251 s each on 16 vCPUs (Intel Xeon)."]}